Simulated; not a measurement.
{"subject": "Diffusion of F as an interstitial along the coincidence interface of tetragonal MoSi2(110) with β-Si3N4(0001)", "series": ["Interstitials diffusing along the coincidence interface of tetragonal MoSi2(110) with β-Si3N4(0001), in which the moving element changes", "Diffusion of F as an interstitial along interfaces of MoSi2 (C11b), in which the liner or cap changes"], "method": "Plane-wave PAW r²SCAN, at a cutoff of 570 eV, with no spin–orbit coupling, zero-point energy, tunnelling or entropy. The periodic cell has 110 sites and one defect, 7.8 Å from its images. Its size is fixed, as are the atoms at its second interface, 13.6 Å away through the MoSi2 and 12.1 Å on the other side. The perfect crystal's cell has 81 sites, and meshes that are about as dense. The perfect crystal's lowest form was also relaxed in r²SCAN in a cell of 432 sites. That changes its lowest energy by -0.17 eV in r²SCAN, -0.16 eV in PBEsol and -0.16 eV in RPBE, and the segregation energies count from there. The perfect crystal's barriers are still the smaller cell's. A learned potential proposed the defect's forms and the hops between them, some of several atoms at once, from 4.5 Å into the MoSi2, where heights are negative, to 1.0 Å beyond the interface. The guest wasn't tried on the sites of the Si3N4 or inside that, where it may lie lower. An optimiser of ours then relaxed on r²SCAN's forces the forms that might be lowest, and the forms and saddles of the lowest routes, aiming at 0.03 eV/Å, on 6 k-points and with a Gaussian smearing of 0.25 eV. Those runs had no spin. Hops in which atoms pass from site to site in a ring round the cell, or that take an antisite about half its width from the rest of the defect, were left out. Each relaxed hop was traced from end to end, in steps that move no atom by more than about 1 Å, so a short one may have no points but its ends and its top. No frequencies were calculated. Each energy is a single point on 42 k-points, with a search for lower electronic states, extrapolated from a smearing of 0.15 eV. There the program solves a few k-points and interpolates to the rest, and the search's trials take a coarser mesh. The other methods are such single points on r²SCAN's deciding structures, on 42 k-points, scaled to their own volume of MoSi2: PBEsol (510 eV, lengths × 0.9978) and RPBE (510 eV, lengths × 1.0101). Lengths, charges and moments are r²SCAN's. A route is a chain of hops that carries F on without end, at least partly along the named direction, and its migration barrier is its highest point over that defect's lowest form. Each migration barrier counts from the lowest state in its own cell, so where the interface binds the mover it can have a higher one than the crystal and still carry more.", "known_errors": "In random cases without a gap, a second search, twice as hard and on another potential, changed the easiest direction's value by 0.03 eV on average (2% of the mean value), and by over 0.1 eV in 4 of 32, and the other direction's by 0.02 eV on average (1% of the mean value), and by over 0.1 eV in 3 of 32. In tests, mostly of metals' grain boundaries, a new search in a cell of about twice the area changed the easiest direction's value by 0.15 eV on average (8% of the mean value), and by over 0.1 eV in 7 of 12, and the other direction's by 0.13 eV on average (6% of the mean value), and by over 0.1 eV in 3 of 11. One ordered boundary or interface at 0 K isn't a real one, which is more disordered and has many routes. In MoSi2 and WSi2 a defect's energy can converge slowly with the cell's size. So a weak binding's sign may differ at a lower coverage. ", "lab_check": "This sort missed its lab check, of activation energies along wires' interfaces. Differences between liners or caps were off by 0.39 eV, or 128% of their measured size. Real liners and caps are often amorphous, and ours are crystals.", "clean_interface": {"method": "r²SCAN", "surface_cells_of_wire_and_partner": [3, 1], "angle_between_their_shortest_lattice_vectors_deg": 29.9, "wire_strain_percent": 0, "partner_principal_strains_percent": [3.1, 2.8], "wire_thickness_A": 13.6, "partner_thickness_A": 12.1, "wire_atoms_in_a_full_layer": 9, "wire_atoms_added_at_the_interface": 0, "wires_outer_layers": [{"atoms": 9, "spacing_from_the_partners_first_layer_A": 2.05}], "pairs_across_the_interface": {"Mo-N": {"shortest_A": 2.8}, "Mo-Si": {"shortest_A": 2.46, "within_3.18_A": {"pairs_per_nm2": 5.6, "mean_A": 2.51}}, "Si-N": {"shortest_A": 1.77, "within_2.18_A": {"pairs_per_nm2": 7.5, "mean_A": 1.89}}, "Si-Si": {"shortest_A": 2.51, "within_2.66_A": {"pairs_per_nm2": 7.5, "mean_A": 2.57}}}, "work_of_parting_one_layer_within_the_wire_J_m2": 3.57, "found_by": "learned potentials' searches over translations and the number of the wire's formula units, with the lowest forms relaxed in r²SCAN. The orientation and termination were chosen, and the interface was kept sharp."}, "in_the_perfect_crystal": [{"defect": "F as an interstitial", "searched": {"PET-MAD": {"starts": 26, "forms": 2, "paths": 43}, "r²SCAN": {"forms": 2, "paths": 2}}, "forms": [{"form": "A", "F": {"neighbours_A": {"Si": [1.57]}, "next_atom_beyond_those_A": 1.97, "Voronoi_volume_A3": 10.6, "Bader_charge_e": -0.98}, "over_the_lowest_form_eV": {"r²SCAN": 0.0}}, {"form": "B", "F": {"neighbours_A": {"Si": [1.68]}, "next_atom_beyond_those_A": 2.13, "Voronoi_volume_A3": 10.2, "Bader_charge_e": -0.97}, "over_the_lowest_form_eV": {"r²SCAN": 0.08}}], "main_hops": [{"hop": 1, "between_forms": ["A", "B"], "atoms_that_move_A": [["F", 2.01]], "F_at_the_top": {"neighbours_A": {"Si": [1.67, 1.88], "Mo": [2.1]}, "next_atom_beyond_those_A": 2.51, "Voronoi_volume_A3": 10.1, "Bader_charge_e": -1.04}, "top_over_its_two_ends_eV": {"r²SCAN": [0.47, 0.39]}, "top_over_the_lowest_form_eV": {"r²SCAN": 0.47}}], "lowest_route_in_any_direction": {"hops_in_a_repeat": 2, "repeat_A": 3.2, "highest_hop": 1, "migration_barrier_eV": {"r²SCAN": 0.47, "PBEsol": 0.24, "RPBE": 0.29}}}], "at_the_interface": [{"defect": "F as an interstitial", "searched": {"PET-MAD": {"starts": 213, "forms": 53, "paths": 131}, "r²SCAN": {"forms": 10, "paths": 12, "further_tops_looked_at": 4}}, "forms": [{"form": "A", "F": {"height_A": 0.48, "neighbours_A": {"Si": [1.65]}, "next_atom_beyond_those_A": 2.0, "Voronoi_volume_A3": 12.5, "Bader_charge_e": -0.88}, "atoms_between_sites": ["F", "Si"], "over_the_lowest_form_eV": {"r²SCAN": 0.0}}, {"form": "B", "F": {"height_A": 0.52, "neighbours_A": {"Si": [1.65]}, "next_atom_beyond_those_A": 2.0, "Voronoi_volume_A3": 12.4, "Bader_charge_e": -0.87}, "over_the_lowest_form_eV": {"r²SCAN": 0.14}}, {"form": "C", "F": {"height_A": 0.8, "neighbours_A": {"Si": [1.69]}, "next_atom_beyond_those_A": 2.52, "Voronoi_volume_A3": 14.4, "Bader_charge_e": -0.91}, "over_the_lowest_form_eV": {"r²SCAN": 0.22}}, {"form": "D", "F": {"height_A": 0.01, "neighbours_A": {"Si": [1.68]}, "next_atom_beyond_those_A": 2.25, "Voronoi_volume_A3": 13.8, "Bader_charge_e": -0.91}, "atoms_between_sites": ["F", "Si"], "over_the_lowest_form_eV": {"r²SCAN": 0.25}}, {"form": "E", "F": {"height_A": -0.11, "neighbours_A": {"Si": [1.73]}, "next_atom_beyond_those_A": 2.15, "Voronoi_volume_A3": 12.7, "Bader_charge_e": -0.91}, "atoms_between_sites": ["F", "Si", "Si"], "host_atoms_well_off_their_sites": 1, "over_the_lowest_form_eV": {"r²SCAN": 0.26}}, {"form": "F", "F": {"height_A": 0.49, "neighbours_A": {"Si": [1.64]}, "next_atom_beyond_those_A": 2.01, "Voronoi_volume_A3": 12.4, "Bader_charge_e": -0.88}, "atoms_between_sites": ["F", "Si"], "host_atoms_well_off_their_sites": 1, "over_the_lowest_form_eV": {"r²SCAN": 0.33}}, {"form": "G", "F": {"height_A": -0.01, "neighbours_A": {"Si": [1.73]}, "next_atom_beyond_those_A": 2.17, "Voronoi_volume_A3": 12.7, "Bader_charge_e": -0.91}, "over_the_lowest_form_eV": {"r²SCAN": 0.34}}, {"form": "H", "F": {"height_A": 0.08, "neighbours_A": {"Si": [1.68]}, "next_atom_beyond_those_A": 2.3, "Voronoi_volume_A3": 13.9, "Bader_charge_e": -0.91}, "over_the_lowest_form_eV": {"r²SCAN": 0.61}}, {"form": "I", "F": {"height_A": 0.04, "neighbours_A": {"Si": [1.72]}, "next_atom_beyond_those_A": 2.15, "Voronoi_volume_A3": 12.3, "Bader_charge_e": -0.91}, "over_the_lowest_form_eV": {"r²SCAN": 0.72}}], "main_hops": [{"hop": 1, "between_forms": ["I", "G"], "atoms_that_move_A": [["F", 1.49]], "F_at_the_top": {"height_A": -0.14, "neighbours_A": {"Si": [1.67]}, "next_atom_beyond_those_A": 2.32, "Voronoi_volume_A3": 13.3, "Bader_charge_e": -0.9}, "top_over_its_two_ends_eV": {"r²SCAN": [0.18, 0.56]}, "top_over_the_lowest_form_eV": {"r²SCAN": 0.9}}, {"hop": 2, "between_forms": ["G", "B"], "atoms_that_move_A": [["F", 1.66]], "F_at_the_top": {"height_A": 0.42, "neighbours_A": {"Mo": [2.02], "Si": [2.29, 2.45, 2.48, 2.64], "N": [2.41, 2.49, 2.54, 2.61]}, "next_atom_beyond_those_A": 2.75, "Voronoi_volume_A3": 12.2, "Bader_charge_e": -0.78}, "top_over_its_two_ends_eV": {"r²SCAN": [0.62, 0.82]}, "top_over_the_lowest_form_eV": {"r²SCAN": 0.96}}, {"hop": 3, "between_forms": ["I", "A"], "atoms_that_move_A": [["F", 1.62]], "F_at_the_top": {"height_A": 0.37, "neighbours_A": {"Mo": [2.03], "Si": [2.29, 2.39, 2.43, 2.56], "N": [2.45, 2.46, 2.54, 2.6]}, "next_atom_beyond_those_A": 2.79, "Voronoi_volume_A3": 12.0, "Bader_charge_e": -0.78}, "top_over_its_two_ends_eV": {"r²SCAN": [0.34, 1.07]}, "top_over_the_lowest_form_eV": {"r²SCAN": 1.07}}, {"hop": 4, "between_forms": ["F", "E"], "atoms_that_move_A": [["F", 1.61]], "F_at_the_top": {"height_A": 0.37, "neighbours_A": {"Mo": [2.03], "Si": [2.18]}, "next_atom_beyond_those_A": 2.43, "Voronoi_volume_A3": 12.2, "Bader_charge_e": -0.79}, "top_over_its_two_ends_eV": {"r²SCAN": [0.74, 0.81]}, "top_over_the_lowest_form_eV": {"r²SCAN": 1.07}}, {"hop": 5, "between_forms": ["A", "D"], "atoms_that_move_A": [["F", 2.41]], "F_at_the_top": {"height_A": 0.36, "neighbours_A": {"Si": [1.85], "Mo": [2.11]}, "next_atom_beyond_those_A": 2.39, "Voronoi_volume_A3": 14.1, "Bader_charge_e": -0.86}, "top_over_its_two_ends_eV": {"r²SCAN": [1.17, 0.92]}, "top_over_the_lowest_form_eV": {"r²SCAN": 1.17}}, {"hop": 6, "between_forms": ["B", "H"], "atoms_that_move_A": [["F", 2.35]], "F_at_the_top": {"height_A": 0.36, "neighbours_A": {"Si": [1.83], "Mo": [2.13]}, "next_atom_beyond_those_A": 2.35, "Voronoi_volume_A3": 13.9, "Bader_charge_e": -0.87}, "top_over_its_two_ends_eV": {"r²SCAN": [1.22, 0.75]}, "top_over_the_lowest_form_eV": {"r²SCAN": 1.35}}, {"hop": 7, "between_forms": ["C", "B"], "atoms_that_move_A": [["F", 2.96]], "F_at_the_top": {"height_A": 0.36, "neighbours_A": {"Si": [1.83, 2.35], "Mo": [2.13], "N": [2.4, 2.44]}, "next_atom_beyond_those_A": 2.5, "Voronoi_volume_A3": 13.9, "Bader_charge_e": -0.87}, "top_over_its_two_ends_eV": {"r²SCAN": [1.13, 1.22]}, "top_over_the_lowest_form_eV": {"r²SCAN": 1.35}}, {"hop": 8, "between_forms": ["F", "C"], "atoms_that_move_A": [["F", 2.88], ["Si", 0.89]], "F_at_the_top": {"height_A": 0.55, "neighbours_A": {"Si": [1.69]}, "next_atom_beyond_those_A": 2.13, "Voronoi_volume_A3": 13.6, "Bader_charge_e": -0.89}, "top_over_its_two_ends_eV": {"r²SCAN": [1.07, 1.18]}, "top_over_the_lowest_form_eV": {"r²SCAN": 1.4}}], "lowest_route_along_[-111]": {"hops_in_a_repeat": 5, "repeat_A": {"[-111]": 6.79, "the normal to [-111]": 3.92}, "highest_hop": 8, "migration_barrier_eV": {"r²SCAN": 1.4, "PBEsol": 1.01, "RPBE": 1.2}}, "lowest_route_along_the_normal_to_[-111]": {"hops_in_a_repeat": 7, "repeat_A": {"[-111]": 0.02, "the normal to [-111]": 7.84}, "highest_hop": 6, "migration_barrier_eV": {"r²SCAN": 1.35, "PBEsol": 1.01, "RPBE": 1.13}}}], "result": {"in the perfect crystal": {"migration_barrier_eV": {"r²SCAN": 0.47, "PBEsol": 0.24, "RPBE": 0.29}}, "along [-111]": {"migration_barrier_eV": {"r²SCAN": 1.4, "PBEsol": 1.01, "RPBE": 1.2}}, "along the normal to [-111]": {"migration_barrier_eV": {"r²SCAN": 1.35, "PBEsol": 1.01, "RPBE": 1.13}}, "segregation_energy_eV_negative_if_bound": {"r²SCAN": -5.03, "PBEsol": -4.71, "RPBE": -4.73}, "easiest_top_over_the_lowest_state_in_the_perfect_crystal_eV": {"r²SCAN": -3.67, "PBEsol": -3.7, "RPBE": -3.6}, "easiest_direction_less_the_perfect_crystal_eV": {"r²SCAN": 0.88, "PBEsol": 0.77, "RPBE": 0.84}, "agreement": "The methods agree on the sign. In r²SCAN, PBEsol and RPBE the migration barrier is higher along the interface. They span 0.11 eV, or 12% of the largest.", "with_the_segregation_energy_counted": {"about": "That difference plus the segregation energy is the change in the activation energy of the flux that this defect carries, while it's dilute and in equilibrium with the perfect crystal. A strongly bound one soon fills its sites, and then gains less. Another defect may carry more.", "easiest_direction_less_the_perfect_crystal_eV": {"r²SCAN": -4.14, "PBEsol": -3.94, "RPBE": -3.89}, "agreement": "The methods agree on the sign. In r²SCAN, PBEsol and RPBE that flux has a lower activation energy along the interface. They span 0.25 eV, or 6% of the largest."}, "log10_rates": {"about": "The common logarithm of (kT/h) exp(−E/kT), per second, with that migration barrier as E. The prefactor is assumed, and entropies and correlation are left out, so it may be off by a few powers of ten. It's for a defect that is already there.", "at_100_C": {"easiest direction": {"r²SCAN": -5.3, "PBEsol": -0.8, "RPBE": -2.4, "spread": 4.5}, "perfect crystal": {"r²SCAN": 6.5, "PBEsol": 9.6, "RPBE": 9.0, "spread": 3.1}}, "at_400_C": {"easiest direction": {"r²SCAN": 3.0, "PBEsol": 5.6, "RPBE": 4.7, "spread": 2.6}, "perfect crystal": {"r²SCAN": 9.6, "PBEsol": 11.4, "RPBE": 11.0, "spread": 1.8}}}}, "structures": {"of": "F as an interstitial, at the interface, relaxed in r²SCAN", "cell_A": [[6.7653, 3.9183, 0.0], [-6.7868, 3.9183, 0.0], [-1.0811, -1.0037, 25.6823]], "interface_at_z_A": 12.84, "symbols": "Mo Si Si Mo Si Si Mo Si Si Si Si Si N N N N Si Si Si N N N N Mo Si Si Mo Si Si Mo Si Si Mo Si Si Mo Si Si Mo Si Si Mo Si Si Mo Si Si Mo Si Si Mo Si Si Mo Si Si Mo Si Si Mo Si Si Mo Si Si Mo Si Si Si Si Si N N N N Si Si Si N N N N Si Si Si N N N N Si Si Si N N N N Si Si Si N N N N Si Si Si N N N N F", "lowest_form_A": [[5.3, 3.44, 0.5], [0.76, 0.9, 0.51], [-2.58, 1.0, 25.52], [-3.77, 3.5, 0.37], [-1.41, 4.76, 0.24], [1.74, 1.27, 25.55], [0.75, 3.45, 0.59], [3.09, 4.74, 0.55], [0.94, 5.97, 0.06], [1.09, 5.27, 22.54], [1.5, 2.25, 22.48], [3.91, 4.12, 22.48], [2.17, 3.88, 22.61], [-4.62, 2.76, 22.4], [-0.24, 2.46, 22.42], [4.63, 2.5, 22.41], [-1.15, 2.48, 23.9], [-1.73, 5.63, 23.9], [-4.08, 3.58, 23.82], [-2.33, 3.89, 23.9], [-2.3, 1.15, 23.78], [0.05, 5.4, 23.95], [2.05, 1.28, 23.81], [-0.35, 5.38, 2.65], [-4.86, 2.78, 2.6], [-0.36, 0.15, 2.62], [-2.61, 1.48, 2.69], [-0.37, 2.76, 2.67], [-2.62, 4.08, 2.53], [1.92, 1.45, 2.69], [4.17, 2.75, 2.62], [1.92, 4.07, 2.67], [0.8, 3.39, 4.9], [3.07, 4.7, 4.86], [0.78, 6.0, 4.84], [5.32, 3.39, 4.88], [0.82, 0.78, 4.85], [-1.46, 2.09, 4.89], [-3.72, 3.4, 4.87], [-1.46, 4.7, 4.82], [3.06, 2.09, 4.87], [1.95, 1.42, 7.1], [4.21, 2.71, 7.1], [1.94, 4.02, 7.14], [-0.31, 5.33, 7.07], [-4.82, 2.72, 7.07], [-0.31, 0.1, 7.12], [-2.56, 1.4, 7.09], [-0.3, 2.72, 7.12], [-2.58, 4.01, 7.1], [-3.67, 3.34, 9.28], [-1.45, 4.64, 9.28], [3.1, 2.04, 9.4], [0.84, 3.36, 9.32], [3.1, 4.64, 9.38], [0.86, 5.97, 9.28], [5.36, 3.33, 9.28], [0.85, 0.75, 9.36], [-1.42, 2.02, 9.38], [-2.56, 1.31, 11.53], [-0.41, 2.06, 12.31], [-2.56, 3.92, 11.48], [1.96, 1.32, 11.53], [4.32, 2.44, 12.1], [2.13, 3.85, 11.77], [-0.26, 5.18, 11.33], [-4.55, 2.84, 12.27], [-0.19, -0.17, 11.43], [1.07, 5.17, 14.31], [1.54, 2.14, 13.87], [3.95, 4.26, 13.85], [2.1, 3.88, 13.83], [-4.87, 2.7, 14.02], [-0.2, 2.37, 14.0], [4.56, 2.61, 13.9], [-1.33, 2.49, 15.3], [-1.76, 5.54, 15.28], [-4.17, 3.66, 15.3], [-2.42, 3.89, 15.15], [-2.39, 1.09, 15.36], [-0.01, 5.28, 15.59], [1.98, 1.37, 15.37], [1.07, 5.34, 16.91], [1.42, 2.26, 16.75], [3.89, 4.1, 16.76], [2.12, 3.91, 16.72], [-4.66, 2.84, 16.78], [-0.34, 2.44, 16.75], [-2.19, 6.4, 16.75], [-1.33, 2.46, 18.18], [-1.68, 5.52, 18.18], [-4.14, 3.72, 18.18], [-2.38, 3.9, 18.15], [-2.36, 1.02, 18.19], [0.08, 5.35, 18.3], [1.91, 1.41, 18.19], [1.1, 5.33, 19.69], [1.44, 2.27, 19.62], [3.91, 4.08, 19.62], [2.15, 3.9, 19.65], [-4.64, 2.85, 19.61], [-0.33, 2.44, 19.6], [4.63, 2.47, 19.61], [-1.3, 2.46, 21.04], [-1.65, 5.51, 21.04], [-4.11, 3.69, 21.02], [-2.35, 3.89, 21.07], [-2.34, 1.03, 21.03], [0.1, 5.32, 21.1], [1.95, 1.39, 21.03], [-0.23, 4.92, 13.32]], "top_of_the_easiest_route_A": [[5.3, 3.44, 0.5], [0.76, 0.9, 0.51], [-2.58, 1.0, 25.52], [-3.77, 3.5, 0.37], [-1.41, 4.76, 0.24], [1.74, 1.27, 25.55], [0.75, 3.45, 0.59], [3.09, 4.74, 0.55], [0.94, 5.97, 0.06], [1.09, 5.27, 22.54], [1.5, 2.25, 22.48], [3.91, 4.12, 22.48], [2.17, 3.88, 22.61], [-4.62, 2.76, 22.4], [-0.24, 2.46, 22.42], [4.63, 2.5, 22.41], [-1.15, 2.48, 23.9], [-1.73, 5.63, 23.9], [-4.08, 3.58, 23.82], [-2.33, 3.89, 23.9], [-2.3, 1.15, 23.78], [0.05, 5.4, 23.95], [2.05, 1.28, 23.81], [-0.34, 5.39, 2.68], [-4.85, 2.79, 2.63], [-0.35, 0.16, 2.63], [-2.59, 1.49, 2.71], [-0.35, 2.77, 2.69], [-2.61, 4.08, 2.55], [1.93, 1.46, 2.7], [4.18, 2.76, 2.64], [1.93, 4.08, 2.68], [0.82, 3.41, 4.93], [3.09, 4.73, 4.89], [0.81, 6.02, 4.88], [5.34, 3.41, 4.92], [0.84, 0.8, 4.88], [-1.43, 2.11, 4.92], [-3.69, 3.42, 4.9], [-1.43, 4.72, 4.86], [3.09, 2.11, 4.9], [1.99, 1.44, 7.12], [4.24, 2.75, 7.15], [1.98, 4.04, 7.18], [-0.28, 5.36, 7.13], [-4.79, 2.74, 7.12], [-0.28, 0.13, 7.17], [-2.53, 1.43, 7.14], [-0.26, 2.75, 7.17], [-2.54, 4.05, 7.15], [-3.62, 3.37, 9.31], [-1.38, 4.69, 9.4], [3.15, 2.08, 9.42], [0.88, 3.38, 9.36], [3.14, 4.68, 9.47], [0.89, 5.98, 9.39], [5.4, 3.38, 9.36], [0.92, 0.8, 9.36], [-1.38, 2.06, 9.4], [-2.48, 1.38, 11.6], [-0.3, 2.76, 12.13], [-2.5, 3.86, 11.5], [2.02, 1.39, 11.54], [4.34, 2.11, 12.34], [2.05, 4.0, 11.91], [-0.2, 5.27, 11.53], [-4.63, 2.77, 12.2], [0.06, -0.12, 11.45], [0.76, 5.28, 13.89], [1.43, 2.17, 13.89], [3.77, 4.14, 14.01], [2.0, 3.92, 13.88], [-4.84, 2.69, 13.95], [-0.28, 2.57, 13.92], [4.26, 2.49, 14.04], [-1.38, 2.51, 15.26], [-1.84, 5.5, 15.33], [-4.24, 3.64, 15.26], [-2.49, 3.88, 15.18], [-2.46, 1.1, 15.38], [-0.1, 5.33, 15.39], [1.83, 1.33, 15.35], [1.0, 5.31, 16.75], [1.35, 2.25, 16.74], [3.81, 4.09, 16.78], [2.06, 3.88, 16.7], [-4.72, 2.82, 16.74], [-0.41, 2.45, 16.72], [-2.26, 6.38, 16.78], [-1.38, 2.46, 18.16], [-1.72, 5.51, 18.18], [-4.2, 3.69, 18.15], [-2.43, 3.88, 18.15], [-2.4, 1.01, 18.19], [0.05, 5.32, 18.21], [1.86, 1.38, 18.17], [1.07, 5.3, 19.63], [1.41, 2.26, 19.6], [3.89, 4.07, 19.62], [2.12, 3.88, 19.64], [-4.67, 2.84, 19.59], [-0.36, 2.44, 19.58], [4.62, 2.46, 19.62], [-1.31, 2.45, 21.04], [-1.66, 5.5, 21.03], [-4.13, 3.68, 21.0], [-2.37, 3.88, 21.07], [-2.35, 1.02, 21.03], [0.1, 5.31, 21.08], [1.94, 1.38, 21.02], [5.39, 4.43, 13.2]]}, "notes_on_the_results": {"doubts": ["For F as an interstitial, at the interface: its lowest form also has Si of the clean cell over 0.7 Å from any site, as when the guest pushes an atom aside or takes its place, or the other material flexes."]}, "run_times": ["search for forms and paths on the learned potential PET-MAD (111 atoms): 1,265 s on 16 vCPUs (Intel Xeon).", "r²SCAN relaxations of forms, paths and saddles in the DFT code, 9 runs (111 atoms): 13 to 140 s each on one H100.", "force constants on the learned potential PET-MAD, from which DFT's optimiser starts, 7 runs (111 atoms): 36 to 178 s each on 8 vCPUs (AMD EPYC, Intel Xeon).", "search for forms and paths on the learned potential PET-MAD, 11 runs (82 to 111 atoms): 2 to 635 s each on 8 vCPUs (AMD EPYC, Intel Xeon).", "r²SCAN single point, with a search for lower electronic states, in the DFT code, 23 runs (81 to 111 atoms): 350 to 1,269 s each on 8 vCPUs (AMD EPYC, AMD EPYC 9755, Intel Xeon, Intel Xeon 6975P-C).", "PBEsol stresses of the perfect crystal, for its lattice, in the DFT code (3 atoms): 20 s on 16 vCPUs (AMD EPYC).", "PBEsol single point, with a search for lower electronic states, in the DFT code, 9 runs (81 to 111 atoms): 134 to 418 s each on 8 vCPUs (AMD EPYC, AMD EPYC 9755, Intel Xeon).", "RPBE stresses of the perfect crystal, for its lattice, in the DFT code (3 atoms): 19 s on 16 vCPUs (AMD EPYC).", "RPBE single point, with a search for lower electronic states, in the DFT code, 9 runs (81 to 111 atoms): 151 to 567 s each on 8 vCPUs (AMD EPYC, AMD EPYC 9755, Intel Xeon).", "r²SCAN relaxations of forms, paths and saddles in the DFT code, 4 runs (82 atoms): 251 to 502 s each on 8 vCPUs (AMD EPYC 9755, Intel Xeon).", "r²SCAN relaxation (82 atoms): 84 s on 8 vCPUs (AMD EPYC).", "rev-vdW-DF2 stresses of the perfect crystal, for its lattice, in the DFT code (3 atoms): 36 s on 16 vCPUs (Intel Xeon).", "rev-vdW-DF2 single point, with a search for lower electronic states, in the DFT code, 2 runs (81 to 82 atoms): 183 to 249 s each on 8 vCPUs (AMD EPYC, Intel Xeon).", "r²SCAN relaxation (433 atoms): 38 s on one H100.", "r²SCAN single point, with a search for lower electronic states, in the DFT code, 2 runs (432 to 433 atoms): 63 to 85 s each on one H100.", "PBEsol single point, with a search for lower electronic states, in the DFT code, 2 runs (432 to 433 atoms): 28 to 42 s each on one H100.", "RPBE single point, with a search for lower electronic states, in the DFT code, 2 runs (432 to 433 atoms): 26 to 42 s each on one H100.", "rev-vdW-DF2 single point, with a search for lower electronic states, in the DFT code, 2 runs (432 to 433 atoms): 29 to 45 s each on one H100."]}